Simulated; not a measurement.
{"title": "B dissolved in Ni, between its sites and at its vacancies", "series": ["B in elemental metals, at vacancies", "B in elemental metals, between the sites", "Light impurities in Ni, at vacancies", "Light impurities in Ni, between the sites"], "method": "Plane-wave PAW DFT in VASP 6.6.1, in a neutral periodic cell of the ideal crystal, of fixed size, with no spin–orbit coupling. The crystal is treated as wholly ferromagnetic, even above its Curie point, and RPBE leads since r²SCAN overstates such metals' magnetism. No other magnetic order was tried. The learned potentials PET-OMat-S 1.0 and PET-MAD-S 1.6 proposed structures and shaped the optimiser's steps, and give none of the values. RPBE relaxed them with quicker settings: a coarse 2×2×2 k-mesh, a smearing of 0.2 eV, a cutoff of 400 eV, and softer PAW datasets, some with fewer semicore shells. Those also gave the guest's force constants, by central differences with the host held still. Its final energies are single points at 500 eV, with the recommended or harder datasets, on a 6×6×6 mesh in the coarse mesh's density (Harris's energy), extrapolated from a smearing of 0.1 eV to none. For those each structure was given any symmetry that it had within 0.1 Å, and stretched to those datasets' lattice, which was relaxed at 800 eV. r²SCAN and PBEsol gave single points at those structures on the coarse mesh, stretched to each one's own lattice, and take RPBE's correction for the mesh and its force constants. Each relaxed its own gases and elements.", "search": "Each potential relaxed the guest from starts all over the crystal and within 2.8 Å of each vacancy, and shook the lowest forms. RPBE screened the unlike low ones by single points, and relaxed the likeliest. A lower form can be missed, and the guest meets no other defect or guest. Twenty random cases were searched again, harder and from another seed but with the same potentials. They gave no lower interstitial, and one trap that was 0.04 eV lower. ", "definitions": "A solution energy is that of putting one guest atom in the crystal, in the lowest form found, and is positive where that costs energy. It's static unless it has the zero-point energies, of the guest and the gas alone. At a vacancy the guest may take the empty site or lie beside it, and the removed atom joins the host. A binding energy is that gained when an interstitial guest meets a vacancy that is already there. A solubility is the guests per host atom in equilibrium with 1 bar of each named gas, for an ideal gas and guests that don't meet. Above about −2 it only says how far the guest's activity must fall for the solution to be dilute, and any compound that the guest forms with the host would cap it. Values at a temperature count the guest's own harmonic vibrations and its equivalent places, but not the host's vibrations, expansion, melting or changes of phase, which can be worth a decade or two. A relaxation volume is the defect's swelling of the crystal at a fixed shape: the rise in the cell's pressure times its volume, over the bulk modulus for an even scaling of the perfect crystal. A free crystal's can differ much where the crystal is anisotropic or its atoms shift under pressure, and a small one even in sign. The strain energy is roughly what the even swelling would release, and hasn't been taken off.", "known_errors": "The main method was set against measurements of B, C, N or O in metals, few of which are the metals of chips: 4 heats of solution were off by 35% on average (0.32 eV, at worst 0.76, and 1 too high), and their changes between hosts by 29%, with the right sign in 3 of the 3 large ones; 3 heats of solution under −2 eV were off by 3% on average (0.18 eV, at worst 0.25, and 2 too high), and their changes between hosts by 15%, with the right sign in 2 of the 2 large ones; 3 solubilities were off by 1.6 decades on average (at worst 1.6, and 1 too high). That missed our marks for the heats of solution. Any other quantity here is unchecked. In tests, a still finer mesh moved solution and binding energies by up to 0.07 eV (6%) in eight cases, harder datasets at 600 eV by up to 0.04 eV (1%) in six, and a self-consistent density moved five solution energies by up to 0.03 eV (1%). Seventeen metals' vacancies were within 3% of a second program's. The fine mesh's own correction can be 0.6 eV (20 to 60%), so the other methods, which borrow it, aren't wholly independent. The cell's size wasn't tested. Relaxation volumes come from the coarse mesh, and were up to 12% off for five interstitials, and probably about 20% for copper's vacancy, though one doubtful test gave 50%.", "host": {"name": "Ni", "structure": "face-centred cubic", "space_group": "Fm-3m (225)", "RPBE lattice constants, Å": [3.554, 3.554, 3.554], "RPBE bulk modulus, under a uniform stretch with no relaxation, GPa": 175, "supercell": "108 sites, about 10 Å or more from their images", "moment, μB per atom": {"RPBE": 0.66, "r²SCAN": 0.73, "PBEsol": 0.61}}, "forms": {"as an interstitial": {"solution energy, eV": {"from α-rhombohedral B": {"static": {"RPBE": 0.13, "r²SCAN": 0.55, "PBEsol": 0.17}}, "from B₂H₆, leaving H₂": {"static": {"RPBE": 0.27, "r²SCAN": 0.68, "PBEsol": 0.22}, "with zero-point energies": {"RPBE": -0.04, "r²SCAN": 0.35, "PBEsol": -0.09}}}, "agreement": "RPBE, r²SCAN and PBEsol put the static solution energy from α-rhombohedral B from 0.13 to 0.55 eV, a spread of 323% of RPBE's value.", "log₁₀ of the solubility in this form": {"under B₂H₆ and H₂": {"100 °C": {"RPBE": 3.8, "r²SCAN": -1.5, "PBEsol": 4.6}, "400 °C": {"RPBE": 4.4, "r²SCAN": 1.4, "PBEsol": 4.8}, "800 °C": {"RPBE": 4.7, "r²SCAN": 2.9, "PBEsol": 5.0}}}, "RPBE's lowest form": {"form": "The guest lies 1.78 Å from the nearest site, which is one of Ni.", "guest's nearest atoms' distances, Å": {"Ni": [1.91, 1.91, 1.91, 1.91, 1.91, 1.91]}, "guest's Bader charge, e": -0.09, "guest's Bader volume, Å³": 6.4, "guest's moment, μB": -0.03, "change in the cell's moment, μB": -2.3, "quanta of the guest's vibrations, meV": [78, 78, 78], "relaxation volume, Å³": 8.5, "strain energy of the fixed cell, eV": 0.03, "atoms around the guest (x y z from it, Å)": "Ni 0.00 0.00 -1.91; Ni 0.00 0.00 1.91; Ni -1.91 0.00 0.00; Ni 1.91 0.00 0.00; Ni 0.00 -1.91 0.00; Ni 0.00 1.91 0.00; Ni -1.79 -1.79 -1.79; Ni -1.79 1.79 -1.79; Ni 1.79 -1.79 -1.79; Ni 1.79 1.79 -1.79; Ni -1.79 -1.79 1.79; Ni -1.79 1.79 1.79; Ni 1.79 -1.79 1.79; Ni 1.79 1.79 1.79"}}, "at a vacancy": {"lone vacancy's formation energy, eV": {"RPBE": 1.36, "r²SCAN": 1.52, "PBEsol": 1.6}, "solution energy, with the making of the vacancy, eV": {"from α-rhombohedral B": {"static": {"RPBE": 0.78, "r²SCAN": 0.98, "PBEsol": 0.57}}, "from B₂H₆, leaving H₂": {"static": {"RPBE": 0.92, "r²SCAN": 1.1, "PBEsol": 0.63}, "with zero-point energies": {"RPBE": 0.54, "r²SCAN": 0.7, "PBEsol": 0.24}}}, "binding energy, eV": {"static": {"RPBE": 0.71, "r²SCAN": 1.1, "PBEsol": 1.19}, "with zero-point energies": {"RPBE": 0.78, "r²SCAN": 1.17, "PBEsol": 1.26}}, "agreement": "RPBE, r²SCAN and PBEsol put the static binding energy from 0.71 to 1.19 eV, a spread of 68% of RPBE's value.", "log₁₀ of the vacancies per host atom that would trap half of the guests": {"100 °C": {"RPBE": -11.9, "r²SCAN": -17.1, "PBEsol": -18.4}, "400 °C": {"RPBE": -7.4, "r²SCAN": -10.4, "PBEsol": -11.1}, "800 °C": {"RPBE": -5.4, "r²SCAN": -7.2, "PBEsol": -7.7}}, "log₁₀ of the solubility in this form, with vacancies in equilibrium": {"under B₂H₆ and H₂": {"100 °C": {"RPBE": -2.6, "r²SCAN": -4.9, "PBEsol": 1.4}, "400 °C": {"RPBE": 1.6, "r²SCAN": 0.4, "PBEsol": 3.9}, "800 °C": {"RPBE": 3.8, "r²SCAN": 3.0, "PBEsol": 5.2}}}, "in RPBE": {"form": "The guest is on a site of Ni, 0.54 Å from its centre.", "guest's nearest atoms' distances, Å": {"Ni": [2.13, 2.13, 2.13, 2.13, 2.47, 2.47, 2.47, 2.47]}, "guest's Bader charge, e": -0.16, "guest's Bader volume, Å³": 9.2, "guest's moment, μB": -0.03, "change in the cell's moment, μB": -2.3, "quanta of the guest's vibrations, meV": [26, 31, 31], "relaxation volume, Å³": -4.7, "strain energy of the fixed cell, eV": 0.01, "atoms around the guest (x y z from it, Å)": "Ni -1.75 -1.22 0.00; Ni 1.75 -1.22 0.00; Ni 0.00 -1.22 -1.75; Ni 0.00 -1.22 1.75; Ni -1.70 0.54 -1.70; Ni 1.70 0.54 -1.70; Ni -1.70 0.54 1.70; Ni 1.70 0.54 1.70; Ni -1.75 2.32 0.00; Ni 1.75 2.32 0.00; Ni 0.00 2.32 -1.75; Ni 0.00 2.32 1.75; Ni 0.00 -3.04 0.00"}}}, "run_times": ["a perfect crystal, relaxed in r²SCAN in VASP, 3 runs (1 to 12 atoms): 64 to 417 s each on 32 vCPUs (AMD EPYC, Intel Xeon).", "a perfect crystal, relaxed in PBEsol in VASP, 3 runs (1 to 12 atoms): 43 to 209 s each on 32 vCPUs (AMD EPYC, Intel Xeon).", "a perfect crystal, relaxed in RPBE in VASP, 4 runs (1 to 12 atoms): 54 to 324 s each on 32 vCPUs (AMD EPYC).", "a reference gas, relaxed in r²SCAN in VASP, with its vibrations, 2 runs (2 to 8 atoms): 197 to 926 s each on 16 vCPUs (AMD EPYC).", "a reference gas, relaxed in PBEsol in VASP, with its vibrations, 2 runs (2 to 8 atoms): 195 to 347 s each on 16 vCPUs (AMD EPYC).", "a reference gas, relaxed in RPBE in VASP, with its vibrations, 2 runs (2 to 8 atoms): 90 to 338 s each on 16 vCPUs (AMD EPYC).", "single points in RPBE in VASP, with Bader charges by critic2, and RPBE's levels on the fine mesh, 5 runs (107 to 109 atoms): 2,336 to 5,788 s each on 32 vCPUs (AMD EPYC, Intel Xeon).", "a r²SCAN single point in VASP, on the coarse mesh, 5 runs (107 to 109 atoms): 4,050 to 9,717 s each on 16 vCPUs (AMD EPYC, Intel Xeon).", "a PBEsol single point in VASP, on the coarse mesh, 5 runs (107 to 109 atoms): 1,786 to 2,542 s each on 16 vCPUs (AMD EPYC, Intel Xeon).", "a search for forms and paths with the learned potential PET-OMat-S 1.0, which only proposes structures (109 atoms): 222 s on 8 vCPUs (AMD EPYC).", "a search for forms and paths with the learned potential PET-MAD-S 1.6, which only proposes structures (109 atoms): 903 s on 8 vCPUs (AMD EPYC).", "the choice of the next runs, with any further paths from the learned potential PET-OMat-S 1.0, 3 runs: 1 to 2 s each on 4 vCPUs (AMD EPYC, Intel Xeon).", "a RPBE single point in VASP, to screen a proposed structure, 5 runs (108 to 109 atoms): 1,074 to 1,710 s each on 16 vCPUs (AMD EPYC, Intel Xeon).", "a RPBE relaxation in VASP, with the guest's force constants, 3 runs (108 to 109 atoms): 2,468 to 9,632 s each on 32 vCPUs (AMD EPYC, Intel Xeon).", "a RPBE search for a saddle in VASP, with the guest's force constants and a descent to its ends (109 atoms): 5,349 s on 32 vCPUs (AMD EPYC).", "a search for single sites' forms with the learned potential PET-MAD-S 1.6, which only proposes structures (107 atoms): 148 s on 4 vCPUs (AMD EPYC).", "a search for single sites' forms with the learned potential PET-OMat-S 1.0, which only proposes structures (107 atoms): 85 s on 4 vCPUs (AMD EPYC).", "a RPBE relaxation in VASP (107 atoms): 1,691 s on 32 vCPUs (AMD EPYC).", "a search for the guest's forms at a vacancy with the learned potential PET-OMat-S 1.0, which only proposes structures (108 atoms): 183 s on 8 vCPUs (AMD EPYC).", "a search for the guest's forms at a vacancy with the learned potential PET-MAD-S 1.6, which only proposes structures (108 atoms): 364 s on 8 vCPUs (AMD EPYC)."]}